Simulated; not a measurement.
{"reaction": "TiBr4 + In(CH3)3 → Ti(CH3)Br3 + In(CH3)2Br", "what": "Exchange of ligands in the gas: Br on Ti changes places with CH3 on the In of In(CH3)3.", "about": "One reaction of two uncharged molecules in the gas. The first is a precursor for atomic layer or chemical vapour deposition, a fragment of one or the product of its earlier exchanges, and the other a co-reactant, etchant, by-product or radical that it may meet. Such reactions run where doses overlap, and are only analogues of those on a surface. The reaction was listed by rule, so the same pair may react faster in another way, and its molecules may never have been made. Each is taken as a monomer, though some, such as BH3 and many of Al's, dimerise. Formulas show which atoms are joined, and no multiple bonds.", "method": {"program": "PySCF 2.15.1, in Gaussian basis sets with density fitting. Elements beyond Kr have scalar-relativistic core potentials, and lighter ones no relativity.", "search": "The learned potential OrbMol-v2 searched each molecule's shapes, conformers and spins. It sought the path from random guesses with the bonds half made, and by drawing the free molecules together, and followed each saddle down on both sides. Isomers of one complex are taken to interconvert freely.", "structures": "The lowest few forms of each molecule and the lowest path's saddles were relaxed in ωB97X-D3(BJ), in def2-TZVP with def2-SVP on C and H. So were that path's intermediates, and the reactants' complex and the deepest one where the potential binds them by over 34 kJ/mol, in one whole spin. That functional also gave the harmonic vibrations (by finite differences), the dipoles, the Mayer bond orders and the Hirshfeld charges, whose free atoms are spherical, spin-restricted Hartree–Fock ones.", "energies": "Single points on those structures in def2-TZVPD, with no counterpoise correction. ωB97M-V is the main method, and each molecule has the spin that is lowest in it. Open shells are unrestricted, and so is a singlet saddle, pair's complex or molecule with a partly filled d shell, where ωB97X-D3(BJ) finds that lower. Those states were tested for stability only in that functional, from which the others start. The d⁰ molecules of Cr, Ru and Os were tested too, unless a doubt says otherwise, but are taken as open shells only where all four functionals prefer that by 8 kJ/mol or more, since exact exchange favours it. Other singlet molecules are restricted and untested. r²SCAN has no exact exchange, and usually puts barriers too low. Spin–orbit coupling is left out, but for the levels of free O, OH and halogen atoms, which are from separate first-order PBE0 runs in our DFT code.", "CCSD(T)": "On restricted Hartree–Fock orbitals with a frozen core, in def2-TZVPP, plus MP2's change on going to def2-QZVPP. It isn't extrapolated to a complete basis. Transition metals' outer s and p shells, and the d shells of Ga to Br and In to I, are correlated in these valence bases with no counterpoise correction, which overbinds their saddles and complexes (by up to 26 kJ/mol, or 39%, in a few tests in MP2).", "thermal_terms": "Ideal gases at 1 bar, of rigid rotors with unscaled harmonic vibrations, each in one conformer. The entropy of modes under about 100 cm⁻¹ is damped by Grimme's formula. All the methods share these terms.", "rates": "Transition-state theory from the free reactants over each saddle, with Eckart's tunnelling. That is in series with their meeting, as hard spheres 5 Å across, and with the products' parting, by detailed balance with such a meeting (or for a single product, with its falling apart at kT/h). They're forward rates, in the limit of high pressure, with any complex in a steady state. An error of 10 kJ/mol changes one eightfold at 300 °C. The shared entropies' error can be tenfold too, and isn't in the spread."}, "known_errors": ["Against measurements on small molecules, ωB97M-V missed three of our five marks. Its reaction enthalpies are off by 7 kJ/mol on average (8%) in 27 cases with no transition metal, which passed, and by 20 (24%) in 14 with one, which missed. Its 16 rates of abstraction are off threefold on average, which passed. Its 12 other rates are off twentyfold, and their changes between like cases by 106%, which missed. The worst are its only two of transition metals: Ti(NMe2)4 with NH3 is ten million times too slow, for no known reason, and Fe(CO)4 with H2, which changes spin, 20,000 times too fast. Its 20 activation energies are off by 7 kJ/mol (42%), which missed. In that order CCSD(T), which lacks that Ti case, is off by 6%, 16%, elevenfold, eightfold and 21%. Four more cases have no calculated rate. Nearly all the rates are of silanes and germanes, and none is of Mo, W, Ru, Rh or Ir, nor of an exchange between centres, a silylation, an addition to an oxo or a transfer of O.", "In 47 random cases with a rate, most of them small, a separate search from other random starts gave one over ten times higher in 1 (2%), by 300,000 times, and over ten times lower in 2.", "DFT refines only the potential's lowest saddle for a stage, unless that fails. "], "molecules": {"TiBr4": {"spin": "singlet", "reacting_bonds": ["Ti–Br 2.30 Å, order 1.24"], "dipole_D": 0.0, "symmetry_number": 12}, "In(CH3)3": {"spin": "singlet", "reacting_bonds": ["In–C 2.15 Å, order 1.03"], "charges_e": ["In +0.60"], "dipole_D": 0.01, "symmetry_number": 6}, "Ti(CH3)Br3": {"spin": "singlet", "reacting_bonds": ["Ti–C 2.01 Å, order 1.23"], "dipole_D": 1.67, "symmetry_number": 3}, "In(CH3)2Br": {"spin": "singlet", "reacting_bonds": ["In–Br 2.49 Å, order 0.93"], "charges_e": ["In +0.59"], "dipole_D": 3.8, "symmetry_number": 2}}, "reaction_enthalpy_at_298_K_kJ_mol": {"ωB97M-V": -29.6, "PW6B95-D3(BJ)": -20.0, "PBE0-D3(BJ)": -20.8, "r²SCAN-D4": -16.1, "CCSD(T)": -14.0, "range": "15.6 kJ/mol, 78% of their mean size", "signs": "agree"}, "of_which_zero_point_kJ_mol": 0.7, "reaction_entropy_at_298_K_J_mol_K": 8.5, "ωB97M-V_reaction_free_energy_at_1_bar_kJ_mol": {"100 °C": -33.3, "200 °C": -35.1, "300 °C": -37.0, "400 °C": -39.0}, "paths": [{"whole_spin": "singlet", "tries": 128, "path": "The lowest found. A lower one may exist.", "stages": [{"saddle_between": "the reactants' complex and an intermediate with both the old and the new bonds, by descents in DFT", "imaginary_mode_cm-1": "79i", "enthalpy_over_the_free_reactants_at_298_K_kJ_mol": {"ωB97M-V": 4.1, "PW6B95-D3(BJ)": -3.3, "PBE0-D3(BJ)": 2.0, "r²SCAN-D4": 4.2, "range": "7.5 kJ/mol, of values near zero", "signs": "differ"}, "of_which_zero_point_kJ_mol": 5.3, "entropy_at_298_K_J_mol_K": -187.4, "parting": ["Ti–Br 2.37 Å, order 1.03", "In–C 2.19 Å, order 0.89"], "forming": ["Ti–C 3.02 Å, order 0.16", "In–Br 2.84 Å, order 0.20"], "charge_on_the_first_reactants_atoms_e": 0.11, "structure_Å": "Ti 0.00 0.00 0.00; Br 1.79 0.07 1.45; Br -1.92 -1.11 0.66; Br 0.55 0.11 -2.31; Br -0.73 2.17 0.21; In 0.19 -2.70 -2.15; C 1.69 -3.18 -3.61; H 1.39 -2.85 -4.62; H 1.87 -4.26 -3.64; H 2.64 -2.69 -3.36; C 1.06 -2.82 -0.14; H 0.58 -2.47 0.79; H 2.12 -2.54 -0.13; H 1.02 -3.93 -0.05; C -1.92 -2.84 -2.48; H -2.37 -1.83 -2.51; H -2.42 -3.40 -1.68; H -2.14 -3.34 -3.44"}], "lowest_complexes_found": [{"what": "the products' complex", "enthalpy_over_the_free_reactants_at_298_K_kJ_mol": {"ωB97M-V": -80.5, "PW6B95-D3(BJ)": -75.2, "PBE0-D3(BJ)": -73.4, "r²SCAN-D4": -60.4, "range": "20.1 kJ/mol, 28% of their mean size", "signs": "agree"}, "entropy_at_298_K_J_mol_K": -162.8, "parting": ["Ti–Br 2.61 Å, order 0.65", "In–C 4.28 Å, order 0.00"], "forming": ["Ti–C 2.02 Å, order 1.24", "In–Br 2.66 Å, order 0.47"], "other_bonds_between_the_two": ["Br–In 2.69 Å, order 0.44"], "charge_on_the_first_reactants_atoms_e": -0.18}]}], "rates": {"°C": [100, 200, 300, 400], "log10_rate_constant_cm3_per_molecule_and_s": {"ωB97M-V": [-16.8, -16.5, -16.2, -16.0], "PW6B95-D3(BJ)": [-15.8, -15.7, -15.6, -15.5], "PBE0-D3(BJ)": [-16.5, -16.3, -16.1, -15.9], "r²SCAN-D4": [-16.8, -16.5, -16.3, -16.1], "range": [1.0, 0.8, 0.7, 0.6]}, "ωB97M-V_log10_chance_per_collision": [-7.1, -6.9, -6.7, -6.5], "ωB97M-V_limited_at_300_°C_by": "a saddle", "ωB97M-V_tunnelling_factor_at_the_highest_saddle": [1.0, 1.0, 1.0, 1.0]}, "doubts": ["Some of these results are doubtful; see the notes after them."], "notes_on_the_results": {"doubts": ["In DFT the singlet path stops at an intermediate, and the rest of the way wasn't followed, so a higher saddle may have been missed."]}, "run_times": ["search over shapes, conformers and spins, with the learned potential OrbMol-v2, 4 runs (5 to 13 atoms): 17 to 25 s each on 4 vCPUs (AMD EPYC, Intel Xeon).", "ωB97X-D3(BJ) relaxations and vibrations, and single points in four functionals, in PySCF, 3 runs (5 to 10 atoms): 288 to 639 s each on 8 vCPUs (AMD EPYC, Intel Xeon).", "ωB97X-D3(BJ) relaxations and vibrations, and single points in four functionals, in PySCF (13 atoms): 356 s on 4 vCPUs (AMD EPYC).", "search for a reaction's path, with the learned potential OrbMol-v2, 2 runs (18 atoms): 474 to 565 s each on 16 vCPUs (AMD EPYC).", "ωB97X-D3(BJ) saddle search and vibrations, and single points in four functionals, in PySCF (18 atoms): 7,519 s on 16 vCPUs (AMD EPYC).", "ωB97X-D3(BJ) relaxation of a complex, its vibrations, and single points in four functionals, in PySCF (18 atoms): 6,366 s on 16 vCPUs (Intel Xeon).", "CCSD(T) in a triple-zeta basis, and MP2 in that and a quadruple-zeta one, in PySCF, 3 runs (5 to 10 atoms): 348 to 1,422 s each on 16 vCPUs (AMD EPYC).", "CCSD(T) in a triple-zeta basis, and MP2 in that and a quadruple-zeta one, in PySCF (13 atoms): 517 s on 8 vCPUs (AMD EPYC)."]}